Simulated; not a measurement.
{"formula": "V12RhPt3", "space_group": "Pmmm", "property": "altermagnetism and spin splitting", "method": {"name": "r²SCAN", "program": "dft", "known_error": "Its classing of a given order agreed with a second analysis for all 137 antiferromagnets in our tests, so it is as sure as the calculated order and structure."}, "notes": ["In the calculated order, spins are opposed in all of the V1–V1 pairs at 2.37 Å and in all of the V2–V2 pairs at 2.39 Å. An element's sites are numbered as they come in the structure. The real crystal's pattern can be another.", "The values leave out spin–orbit coupling.", "The remaining notes are on the crystal's structure and ground state.", "r²SCAN can give a metal moments that are too large, or that the real one lacks, and can choose the wrong order."], "structure": {"cell": {"a": 4.78, "b": 4.779, "c": 9.561}, "sites": [["V", "2i", 0.2519, 0, 0], ["V", "2j", 0.2495, 0, 0.5], ["V", "2r", 0, 0.5, 0.1238], ["V", "2r", 0, 0.5, 0.3734], ["V", "4v", 0.5, 0.2526, 0.2482], ["Rh", "1f", 0.5, 0.5, 0], ["Pt", "1h", 0.5, 0.5, 0.5], ["Pt", "2q", 0, 0, 0.249]], "relaxed_in": "r²SCAN", "starting_structure": "a guess, made by putting other elements into another crystal's structure, and relaxing or resizing it with learned potentials"}, "values": {"is_altermagnet": false, "largest_spin_moment_within_a_sphere_μB": 0.85}, "ground_state": {"method": "r²SCAN", "program": "dft", "energy_above_hull_meV_per_atom": 3, "magnetic_order": "antiferromagnetic"}, "notes_on_the_results": {"notes": ["It isn't an altermagnet, since an inversion takes one spin's atoms to the other's, which makes the two spins' bands the same at every k-point. None of the orders that were searched is one."]}}